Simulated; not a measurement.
{"step": "SiHOC(CH3)(CHC(CH3)(O))* → acac* + SiH*", "abbreviations": {"acac": "acetylacetonate, C5H7O2"}, "face": "Ru(10-11)", "method": "r²SCAN+rVV10 single points in two plane-wave PAW programs, our DFT code and VASP 6.6.1 (at 600 eV, mostly on its GW or hard potentials, with real-space projectors and from a rough start in RPBE), on a saddle and the minima on its two sides, as rev-vdW-DF2 made them from a learned potential's path. They share the slab of 56 atoms, the k-mesh and the smearing. Both values are without spin, so that they can be compared. rev-vdW-DF2 found no moment at the saddle, though r²SCAN may have a lower, magnetic state. The minima needn't be the lowest states of the reactants and products, and a star marks what is adsorbed. This tests the programs, and says nothing of the functional's own error.", "bonded": {"before": "C to 1 Ru (×3); O to 1 Ru (×2); Si to 4 Ru", "top": "C to 1 Ru (×3); O to 1 Ru (×2); Si to 4 Ru", "after": "C to 2 Ru; O to 1 Ru; C to 1 Ru (×2); O to 2 Ru; Si to 4 Ru"}, "top_above_the_minimum_before_it_eV": {"our DFT code": 0.079, "VASP": 0.078, "difference": "0.001 eV, of values near zero"}, "top_above_the_minimum_after_it_eV": {"our DFT code": 0.261, "VASP": 0.265, "difference": "0.004 eV, 1.5% of their mean size"}, "run_times": ["r²SCAN+rVV10 single point on a slab in our DFT code, with a search for lower electronic states, 3 runs (72 atoms): 189 to 467 s each on 16 vCPUs (AMD EPYC, Intel Xeon)."]}